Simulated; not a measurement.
{"series": "Selective deposition: each precursor on a layer of BuSH [butanethiol] on bare Co(0001)", "what_changes": "the precursor", "about": "These values are gathered from the members' own records, and the series may have further members that aren't given here. A pair of members is compared in the methods that have both. The methods disagree on it if two put it in opposite orders, each by more than any stated margin, and it's otherwise too close to tell if one is within that margin. Signs are counted likewise. A percentage is null where the mean size is within the margin. Agreement between methods doesn't show that they're right.", "quantities": [{"quantity": "the whole precursor's adsorption energy on the full layer, in eV", "methods_and_checks": ["Plane-wave PAW DFT on slabs in the DFT code. Learned potentials proposed the structures, r²SCAN+rVV10 converged them, and any other method is a single point on those. Energies have no zero-point terms. Each member has the fastest of its searched reactions, by transition-state theory at 250 °C and 10 Pa, so the sort can change along the series. A product can fall back until its by-product leaves, or until a further step uses it up, which is assumed to take a second. An H atom that splits off an arriving molecule on a metal is assumed not to return. The layer is one packing in a small periodic cell, on an ideal slab, and a missing molecule repeats in every cell. A real layer has a range of gaps, and boundaries and dirt, and can spread aside to make room. A co-reactant can also change it, as by hydrolysing a silane's remaining ligands. So these numbers don't say whether a real film grows. No barrier in a layer has been checked against a measurement. Forty cases on layers were searched again, from another seed and with twice the effort. In r²SCAN+rVV10, 76 bound states moved by 0.06 eV on average (5% of the binding), and three were lower by 0.2 to 0.9 eV. 126 reactions' tops moved by 0.15 eV (13% of their mean distance from the gas's level): 12 were lower by 0.2 to 1.3 eV, and 14 higher by 0.2 to 1.0. So the fastest rate at 250 °C moved over a hundredfold on 17 of 75 faces. Both searches share their potentials and their rules for sites, and can miss the same path. These are calculated steps on ideal slabs, and no forecast of whether or where a film grows, even where the methods agree. A rule that we built on such steps called 22 of 50 published cases of selective deposition rightly (44%), where always saying “no selectivity” gets 25."], "members": [{"member": "CoCp(CO)₂ [dicarbonyl(cyclopentadienyl)cobalt]", "r²SCAN+rVV10": -0.36, "rev-vdW-DF2": -0.3, "optB88-vdW": -0.46}, {"member": "HfCl₄ [hafnium tetrachloride]", "r²SCAN+rVV10": -0.31, "rev-vdW-DF2": -0.25, "optB88-vdW": -0.4}, {"member": "MoCl₅ [molybdenum pentachloride]", "note": "It's held by a transfer of charge, with no bond, and so this depends on its coverage.", "r²SCAN+rVV10": -1.23, "rev-vdW-DF2": -1.01, "optB88-vdW": -1.2}, {"member": "MoO₂Cl₂ [dichlorodioxomolybdenum]", "r²SCAN+rVV10": -0.54, "rev-vdW-DF2": -0.45, "optB88-vdW": -0.58}]}, {"quantity": "the energy of the fastest reaction's top on the full layer, from the reactants, in eV"}, {"quantity": "the whole precursor's adsorption energy on the layer with one molecule missing, in eV", "methods_and_checks": ["Plane-wave PAW DFT on slabs in the DFT code. Learned potentials proposed the structures, r²SCAN+rVV10 converged them, and any other method is a single point on those. Energies have no zero-point terms. Each member has the fastest of its searched reactions, by transition-state theory at 250 °C and 10 Pa, so the sort can change along the series. A product can fall back until its by-product leaves, or until a further step uses it up, which is assumed to take a second. An H atom that splits off an arriving molecule on a metal is assumed not to return. The layer is one packing in a small periodic cell, on an ideal slab, and a missing molecule repeats in every cell. A real layer has a range of gaps, and boundaries and dirt, and can spread aside to make room. A co-reactant can also change it, as by hydrolysing a silane's remaining ligands. So these numbers don't say whether a real film grows. No barrier in a layer has been checked against a measurement. Forty cases on layers were searched again, from another seed and with twice the effort. In r²SCAN+rVV10, 76 bound states moved by 0.06 eV on average (5% of the binding), and three were lower by 0.2 to 0.9 eV. 126 reactions' tops moved by 0.15 eV (13% of their mean distance from the gas's level): 12 were lower by 0.2 to 1.3 eV, and 14 higher by 0.2 to 1.0. So the fastest rate at 250 °C moved over a hundredfold on 17 of 75 faces. Both searches share their potentials and their rules for sites, and can miss the same path. These are calculated steps on ideal slabs, and no forecast of whether or where a film grows, even where the methods agree. A rule that we built on such steps called 22 of 50 published cases of selective deposition rightly (44%), where always saying “no selectivity” gets 25."], "members": [{"member": "CoCp(CO)₂ [dicarbonyl(cyclopentadienyl)cobalt]", "r²SCAN+rVV10": -0.46, "rev-vdW-DF2": -0.27, "optB88-vdW": -0.49}, {"member": "HfCl₄ [hafnium tetrachloride]", "r²SCAN+rVV10": -0.44, "rev-vdW-DF2": -0.38, "optB88-vdW": -0.59}, {"member": "MoO₂Cl₂ [dichlorodioxomolybdenum]", "r²SCAN+rVV10": -2.11, "rev-vdW-DF2": -1.71, "optB88-vdW": -1.83}]}, {"quantity": "the energy of the fastest reaction's top on the layer with one molecule missing, from the reactants, in eV"}]}